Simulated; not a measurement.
{"series": "Core-level shifts of the host's atoms around a guest on a site of Zr next to an interstitial F in monoclinic ZrO₂", "what_changes": "the guest and the charge, and with them at times the shape or the kind of site", "about": "These values are gathered from the members' own records, and the series may have further members that aren't given here. A pair of members is compared in the methods that have both. The methods disagree on it if two put it in opposite orders, each by more than any stated margin, and it's otherwise too close to tell if one is within that margin. Signs are counted likewise. A percentage is null where the mean size is within the margin. Agreement between methods doesn't show that they're right.", "quantities": [{"quantity": "the O 1s shift of any O that is bonded to H, or else of the defect's own O, or else of the one whose bonds it changes most, or if our count of bonds finds none, of the one within 5.5 Å that has the largest initial-state shift, against its own site in the perfect crystal (or, if it's on none, the mean of the sites), in eV", "methods_and_checks": ["Each is a ΔSCF shift in VASP, with a whole core hole, on r²SCAN's structure in a cell of 144 sites, and is positive for a higher binding energy. A small v is a vacancy. This method missed its lab check: r²SCAN's shifts of hosts' atoms were a mean 56% off those measured for the same bonds at surfaces, at interfaces and in films, mostly too large at charged defects and too small at neutral ones, and its shifts of guests were 89% off. That of Si–H in silicon had the wrong sign, and no metal's line was checked."], "members": [{"member": "Al_Zr–F_i(-2)", "note": "The O is on or near a site of its own, 1.8 Å from the nearest part of the defect, and has 1 Al at 1.83 Å, 2 Zr at 2.07 to 2.09 Å and 1 F at 2.39 Å. The empty site of O is of kind 2 of 2, which has 3 Zr at 2.05 to 2.16 Å in the perfect crystal.", "r²SCAN": -0.33, "HSE06": -0.34, "PBEsol": -0.32}, {"member": "Ca_Zr–F_i(-3)", "note": "The O is on or near a site of its own, 2.3 Å from the nearest part of the defect, and has 3 Zr at 1.99 to 2.86 Å, 1 Ca at 2.35 Å, 1 F at 2.39 Å and 1 O at 2.43 Å.", "r²SCAN": -1.26, "HSE06": -1.31, "PBEsol": -1.2}, {"member": "Ga_Zr–F_i(-2)", "note": "The O is on or near a site of its own, 1.9 Å from the nearest part of the defect, and has 1 Ga at 1.91 Å, 2 Zr at 2.07 to 2.08 Å and 1 F at 2.38 Å. The empty site of O is of kind 2 of 2, which has 3 Zr at 2.05 to 2.16 Å in the perfect crystal.", "r²SCAN": -0.35, "HSE06": -0.36, "PBEsol": -0.33}, {"member": "Ga_Zr–F_i(0)", "note": "The O is on or near a site of its own, 2.0 Å from the nearest part of the defect, and has 1 Ga at 2.00 Å and 3 Zr at 2.23 to 2.36 Å. The site of O that holds F is of kind 2 of 2, which has 3 Zr at 2.05 to 2.16 Å in the perfect crystal. Another O's initial-state shift in r²SCAN is the other way, -0.36 eV against this one's +0.18.", "r²SCAN": 0.1, "HSE06": 0.09, "PBEsol": 0.08}, {"member": "Ge_Zr–F_i(-1)", "note": "The O is on or near a site of its own, 1.8 Å from the nearest part of the defect, and has 1 Ge at 1.83 Å and 3 Zr at 2.26 to 2.44 Å. The empty site of O is of kind 2 of 2, which has 3 Zr at 2.05 to 2.16 Å in the perfect crystal. Another O's initial-state shift in r²SCAN is the other way, -0.92 eV against this one's +0.49.", "r²SCAN": 0.55, "HSE06": 0.55, "PBEsol": 0.5}, {"member": "Ge_Zr–F_i(-3)", "note": "The O is on or near a site of its own, 1.9 Å from the nearest part of the defect, and has 1 Ge at 1.94 Å, 2 Zr at 2.07 to 2.12 Å and 1 F at 2.47 Å.", "r²SCAN": -0.68, "HSE06": -0.72, "PBEsol": -0.66}, {"member": "Hf_Zr–F_i(-1)", "note": "The O is on or near a site of its own, 2.1 Å from the nearest part of the defect, and has 2 Zr at 2.07 Å, 1 Hf at 2.13 Å and 1 F at 2.45 Å.", "r²SCAN": -0.27, "HSE06": -0.27, "PBEsol": -0.25}, {"member": "La_Zr–F_i(-2)", "note": "The O is on or near a site of its own, 2.4 Å from the nearest part of the defect, and has 3 Zr at 2.01 to 2.89 Å, 1 La at 2.37 Å, 1 F at 2.40 Å and 1 O at 2.41 Å.", "r²SCAN": -0.97, "HSE06": -0.99, "PBEsol": -0.91}, {"member": "Nb_Zr–F_i(0)", "note": "The O is on or near a site of its own, 1.9 Å from the nearest part of the defect, and has 1 Nb at 1.92 Å and 2 Zr at 2.16 to 2.24 Å. Another O's initial-state shift in r²SCAN is the other way, -0.35 eV against this one's +0.68.", "r²SCAN": 0.52, "HSE06": 0.56, "PBEsol": 0.48}, {"member": "Si_Zr–F_i(-1)", "note": "The O is on or near a site of its own, 1.6 Å from the nearest part of the defect, and has 1 Si at 1.60 Å and 2 Zr at 2.14 to 2.23 Å. Another O's initial-state shift in r²SCAN is the other way, -0.87 eV against this one's +0.62.", "r²SCAN": 1.36, "HSE06": 1.38, "PBEsol": 1.25}, {"member": "Sr_Zr–F_i(-3)", "note": "The O is on or near a site of its own, 2.4 Å from the nearest part of the defect, and has 3 Zr at 1.99 to 2.82 Å, 1 O at 2.41 Å, 1 Sr at 2.43 Å and 1 F at 2.44 Å.", "r²SCAN": -1.26, "HSE06": -1.31, "PBEsol": -1.2}, {"member": "Ti_Zr–F_i(-1)", "note": "The O is on or near a site of its own, 2.6 Å from the nearest part of the defect, and has 3 Zr at 2.10 to 2.20 Å and 1 Ti at 2.56 Å.", "r²SCAN": -0.5, "HSE06": -0.52, "PBEsol": -0.49}, {"member": "Y_Zr–F_i(-2)", "note": "The O is on or near a site of its own, 2.3 Å from the nearest part of the defect, and has 2 Zr at 2.01 to 2.11 Å, 1 Y at 2.27 Å, 1 F at 2.35 Å and 1 O at 2.44 Å.", "r²SCAN": -0.93, "HSE06": -0.96, "PBEsol": -0.88}], "agreement": {"margin": 0.1, "all methods": {"on_each_member's_sign": {"agree": 12, "disagree": 0, "too_close_to_tell": 1}, "on_each_pair's_order": {"agree": 72, "disagree": 0, "too_close_to_tell": 6}}, "HSE06 against r²SCAN": {"on_each_member's_sign": {"agree": 12, "disagree": 0, "too_close_to_tell": 1}, "on_each_pair's_order": {"agree": 72, "disagree": 0, "too_close_to_tell": 6}, "mean_difference": -0.0138, "mean_absolute_difference_as_percent_of_the_mean_size": 3.3, "mean_absolute_difference_in_changes_between_members_as_percent_of_their_mean_size": 3.4}, "PBEsol against r²SCAN": {"on_each_member's_sign": {"agree": 12, "disagree": 0, "too_close_to_tell": 1}, "on_each_pair's_order": {"agree": 72, "disagree": 0, "too_close_to_tell": 6}, "mean_difference": 0.00692, "mean_absolute_difference_as_percent_of_the_mean_size": 5.8, "mean_absolute_difference_in_changes_between_members_as_percent_of_their_mean_size": 6.3}}}]}